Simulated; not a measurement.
{"property": "nucleation of a metal on a surface: a small cluster, flat against heaped", "metal": "Mg", "atoms": 4, "substrate": "Cu(111)", "series": ["Mg clusters on Cu(111), by the number of atoms", "Clusters of 4 atoms on Cu(111), by the metal", "Clusters of 4 Mg atoms, by the substrate"], "slab": "The slab was cut from the bulk crystal, and its lowest 32 atoms are held. Its cell has 64 atoms.", "method": "Plane-wave PAW DFT, with a dipole correction, a 3×3 k-mesh and 0.15 eV of Gaussian smearing, from which the energies are extrapolated to none. r²SCAN+rVV10 (cutoff 450 eV) chose the structures. RPBE (420 eV) and PBEsol (420 eV) relaxed those again wherever they give a value, with no wider search. Each of these has its own lattice constant. In the DFT code each final energy had a search for lower electronic states with collinear spins, which doesn't try every magnetic order. There is no spin–orbit, zero-point or thermal term, and no vibrations were calculated. The free atom is in each method's lowest state, which needn't be the real atom's.", "search": "The learned potentials PET-MAD-S v1.6.0 and PET-OMat-S v1.0.0 (with D3) relaxed 200 random, grown and altered starts, and any that split or came within 4.3 Å of its periodic image was dropped. r²SCAN+rVV10 at 450 eV on a 2×2 k-mesh shifted off Γ began to relax 12 of their low structures, and went on with 7, of which 4 had the full settings. A potential also chose some of the relaxations' steps, but every structure here ends on DFT's own forces (at most 0.06 eV/Å, or 0.08 in the other relaxed methods).", "definitions": "A cluster is heaped if an atom sits on top of others, or stands over 1.2 Å above one and clearly further from the slab, so an upright one counts. Any other is called flat, and can be tilted, puckered or even three-dimensional. Either may be a saddle. One under which a bond of the slab has parted counts apart, as reacted. Reactions, alloying and defects weren't searched for. But for their difference, the energies are of the lower of flat and heaped, and a positive binding is a gain.", "known_errors": "This method missed our own marks against measurements. In r²SCAN+rVV10, dimers' binding on metals had a median error of 47% (0.09 eV; always guessing the measured median gives 34%), too strong in 6 of 14, with the right sign in 10 of 11 changes over 0.1 eV. Lone atoms' binding, nearly all on metals, had a median error of 26% (0.53 eV; always guessing the measured median gives 15%), too strong in 21 of 26, with the right sign in 48 of 62 changes over 0.1 eV. Whether the flat cluster of six is the lower gave the observed wetting in 50 of 59 pairs, and wrongly said 'wets' in 9 and 'does not wet' in 0, while guessing that metals alone are wetted gets 50. No nitride, silica or passivated face was among these. A search of twice the effort from another seed, on 25 random pairs of this sort, ended over 0.1 eV lower for 8 of 129 structures and as much higher for 1 (by at most 1.2 eV, or 11% of that one's binding against free atoms). It found 6 forms that the first hadn't, and missed 3. With a denser mesh (and a metal one layer thicker) or a wider sheet, the binding per atom of 12 clusters of four against free atoms moved by at most 0.09 eV (2%). Heaped less flat moved by at most 0.11 eV (10% of its mean size), but for one case whose new search missed the lowest heap, by 2.0 eV.", "doubts": ["Some of these results are doubtful; see the notes after them."], "energies_eV": {"heaped less flat, for the whole cluster (positive if flat is lower)": {"r²SCAN+rVV10": 1.02, "RPBE": 0.64, "PBEsol": 0.96}, "binding per atom, against lone adatoms": {"r²SCAN+rVV10": -0.07, "RPBE": -0.02, "PBEsol": -0.06}, "binding of the last atom, against a lone adatom": {"r²SCAN+rVV10": -0.11, "RPBE": -0.08, "PBEsol": -0.1}, "energy per atom over the bulk metal": {"r²SCAN+rVV10": -0.17, "RPBE": 0.01, "PBEsol": -0.17}, "binding per atom, against free atoms": {"r²SCAN+rVV10": 1.99, "RPBE": 1.33, "PBEsol": 1.89}, "binding against two clusters, of 2 and 2 atoms": {"r²SCAN+rVV10": 0.08, "RPBE": 0.11, "PBEsol": 0.08}}, "agreement_on_the_sign": {"heaped less flat, for the whole cluster (positive if flat is lower)": "all 3 methods agree", "binding per atom, against lone adatoms": "too close to tell, as a value is within 0.04 eV of zero"}, "structures_in_r²SCAN+rVV10": {"surface_cell_ang": [[10.07, 0.0], [5.04, 8.72]], "flat": {"shape": "planar", "raised_atoms": 0, "distances_between_neighbours_ang": [3.01, 3.22, 3.24, 3.25, 3.28], "each_atom's_nearest_in_the_slab_ang": ["Cu 2.58, Cu 2.59, Cu 2.60", "Cu 2.49, Cu 2.67", "Cu 2.49, Cu 2.67", "Cu 2.57, Cu 2.59, Cu 2.61"], "heights_over_the_clean_slab's_highest_atom_but_H_ang": [2.15, 2.16, 2.16, 2.15], "largest_move_of_a_slab_atom_but_H_ang": 0.11, "bader_charge_e": 3.58, "atoms'_Hirshfeld_moments_muB": [0.0, 0.0, 0.0, 0.0], "moment_of_the_cell_muB": 0.0, "work_function_eV": 3.46, "binding_within_the_cluster_lifted_off_and_frozen_eV": 0.91, "binding_of_that_frozen_cluster_to_the_slab_eV": 7.05, "distance_to_its_periodic_image_ang": 5.8, "atoms_from_its_middle_ang": ["Mg 2.47 -1.46 0.00", "Mg -0.78 -1.29 0.00", "Mg 0.79 1.28 0.00", "Mg -2.48 1.47 0.00"], "nearest_slab_atoms_ang": ["Cu -1.32 -2.22 -2.24", "Cu 1.26 2.25 -2.24", "Cu -1.24 2.22 -2.12", "Cu 1.18 -2.18 -2.12", "Cu 3.74 -2.16 -2.14", "Cu -2.54 -0.03 -2.11", "Cu 2.48 0.06 -2.11", "Cu -3.80 2.19 -2.13", "Cu -0.03 0.02 -2.20"]}, "heaped": {"shape": "three-dimensional", "raised_atoms": 1, "distances_between_neighbours_ang": [3.0, 3.0, 3.02, 3.28, 3.3, 3.41], "each_atom's_nearest_in_the_slab_ang": ["Cu 4.63", "Cu 2.47, Cu 2.72, Cu 2.73", "Cu 2.47, Cu 2.70, Cu 2.78", "Cu 2.47, Cu 2.73, Cu 2.74"], "heights_over_the_clean_slab's_highest_atom_but_H_ang": [4.46, 2.15, 2.15, 2.15], "largest_move_of_a_slab_atom_but_H_ang": 0.11, "bader_charge_e": 2.65, "atoms'_Hirshfeld_moments_muB": [0.0, 0.0, 0.0, 0.0], "moment_of_the_cell_muB": 0.0, "work_function_eV": 3.38, "binding_within_the_cluster_lifted_off_and_frozen_eV": 1.63, "binding_of_that_frozen_cluster_to_the_slab_eV": 5.31, "distance_to_its_periodic_image_ang": 6.7, "atoms_from_its_middle_ang": ["Mg 0.05 0.02 1.73", "Mg -1.62 -0.97 -0.58", "Mg -0.09 1.93 -0.58", "Mg 1.67 -0.98 -0.58"], "nearest_slab_atoms_ang": ["Cu 0.03 2.94 -2.82", "Cu 2.57 -1.48 -2.82", "Cu -2.53 -1.48 -2.82", "Cu -1.25 0.72 -2.69", "Cu 0.02 -1.47 -2.69", "Cu 1.29 0.73 -2.68", "Cu -2.48 2.90 -2.70"]}}, "lone_adatom": {"binding_against_the_free_atom_eV": {"r²SCAN+rVV10": 2.06, "RPBE": 1.35, "PBEsol": 1.95}, "in_r²SCAN+rVV10": {"each_atom's_nearest_in_the_slab_ang": ["Cu 2.55, Cu 2.55, Cu 2.55"], "heights_over_the_clean_slab's_highest_atom_but_H_ang": [2.05], "largest_move_of_a_slab_atom_but_H_ang": 0.04, "bader_charge_e": 1.09, "atoms'_Hirshfeld_moments_muB": [0.0], "moment_of_the_cell_muB": 0.0, "work_function_eV": 3.89}}, "free_atom's_unpaired_electrons": {"r²SCAN+rVV10": 0.0, "RPBE": 0.0, "PBEsol": 0.0}, "bulk_metal_cohesive_energy_eV": {"r²SCAN+rVV10": 1.82, "RPBE": 1.33, "PBEsol": 1.72}, "clean_slab_in_r²SCAN+rVV10": {"work_function_eV": 4.93}, "other_runs": "Those of the lone adatom, the clean slab and the other references are in this pair's record of two atoms, and each smaller cluster's in its own.", "notes_on_the_results": {"doubts": ["The program questioned the state or energy of the heaped cluster of 3 in r²SCAN+rVV10 (density_in_vacuum), the heaped cluster of 3 in RPBE (density_in_vacuum) and the heaped cluster of 3 in PBEsol (density_in_vacuum)."]}, "run_times": ["search for a cluster's structures on the learned potential PET-MAD-S v1.6.0 (68 atoms): 750 s on 8 vCPUs (AMD EPYC).", "search for a cluster's structures on the learned potential PET-OMat-S v1.0.0 (68 atoms): 268 s on 8 vCPUs (Intel Xeon).", "r²SCAN+rVV10 points of a first look at a cluster (first steps chosen on PET-MAD-S v1.6.0, corrected to them), in the DFT code, 5 runs (68 atoms): 83 to 149 s each on 8 vCPUs (AMD EPYC 9755, Intel Xeon).", "r²SCAN+rVV10 points of a first look at a cluster (first steps chosen on PET-OMat-S v1.0.0, corrected to them), in the DFT code, 7 runs (68 atoms): 81 to 140 s each on 8 vCPUs (AMD EPYC, AMD EPYC 9755, Intel Xeon).", "r²SCAN+rVV10 points that relax a cluster (first steps chosen on PET-MAD-S v1.6.0, corrected to them), in the DFT code, 2 runs (68 atoms): 39 to 287 s each on 8 vCPUs (AMD EPYC).", "r²SCAN+rVV10 points that relax a cluster (first steps chosen on PET-OMat-S v1.0.0, corrected to them), in the DFT code (68 atoms): 453 s on 8 vCPUs (AMD EPYC 9755).", "r²SCAN+rVV10 points that relax a cluster, with the search for lower states (first steps chosen on PET-MAD-S v1.6.0, corrected to them), in the DFT code, 4 runs (68 atoms): 482 to 1,608 s each on 16 vCPUs (AMD EPYC 9755, Intel Xeon).", "RPBE points that relax a cluster, with the search for lower states (first steps chosen on PET-MAD-S v1.6.0, corrected to them), in the DFT code, 2 runs (68 atoms): 228 to 560 s each on 16 vCPUs (Intel Xeon).", "PBEsol points that relax a cluster, with the search for lower states (first steps chosen on PET-MAD-S v1.6.0, corrected to them), in the DFT code, 2 runs (68 atoms): 243 to 247 s each on 16 vCPUs (AMD EPYC, Intel Xeon).", "r²SCAN+rVV10 single points of a cluster lifted off its slab, with the search for lower states, in the DFT code, 2 runs (4 atoms): 109 to 177 s each on 8 vCPUs (AMD EPYC 9755)."]}